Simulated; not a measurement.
{"formula": "SnTcF6", "space_group": "R-3", "property": "Bader charges", "method": {"name": "r²SCAN, with Bader's analysis of the density", "program": "our DFT code", "known_error": "In our tests on over 100 crystals, our DFT code's and VASP's mean charges of an element differed by 0.01 e in the median, and by about 0.3 e at most, in perchlorates, where our DFT code's match a calculation with all the electrons."}, "notes": ["A Bader charge is not an oxidation state: in a salt it's usually smaller, and in an alloy it also counts how the atoms share the space.", "Our own script averages the atoms' charges, and gives any maximum of the density on a bond between two like atoms of a non-metal or metalloid to those atoms.", "The values leave out spin–orbit coupling.", "The remaining notes are on the crystal's structure and ground state.", "r²SCAN can choose the wrong magnetic order, or give one to a crystal that really has none."], "caution": "The crystal's structure or ground state is in some doubt; see the notes after the results.", "values": {"mean_charges_e": {"Sn": 1.76, "Tc": 2.42, "F": -0.7}, "mean_basin_volumes_Å3": {"Sn": 20.0, "Tc": 10.6, "F": 16.2}}, "structure": {"cell": {"a": 5.382, "c": 15.474}, "sites": [["Sn", "3a", 0, 0, 0], ["Tc", "3b", 0, 0, 0.5], ["F", "18f", 0.0002, 0.2928, 0.4262]], "relaxed_in": "r²SCAN", "starting_structure": "a guess, made by putting other elements into another crystal's structure, and relaxing or resizing it with learned potentials"}, "ground_state": {"method": "r²SCAN", "program": "our DFT code", "energy_above_hull_meV_per_atom": 1, "magnetic_order": "antiferromagnetic"}, "notes_on_the_results": {"notes": ["The remaining notes are on the crystal's structure and ground state.", "Without a U, the gap in r²SCAN of a compound with moments on an open d shell can be several times too narrow."]}, "run_times": {"this_property": ["Our DFT code, r²SCAN single point with Bader charges (16 atoms, 196 k-points, spin-polarised): 13 s on 16 vCPUs (Intel Xeon)."]}}